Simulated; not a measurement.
{"material": "Fm-3m MgS(100) on C2/m ZnV₂O₆(201)", "family": "junctions of semiconductors and insulators", "design": {"substrate": "ZnV2O6", "film": "MgS", "fit": 1}, "method": "One abrupt interface between two stoichiometric slabs in vacuum, at 0 K, with the film strained to the substrate. Indices are on the axes of each space group's standard setting. Each crystal was relaxed beforehand in r²SCAN+rVV10 in VASP. The learned potential PET-MAD ranked its faces and endings, and with D3 chose the arrangement, and but for magnetic metals and some other magnets set the film's thinning and inner displacements and each slab's far face, which DFT holds as they are. r²SCAN+rVV10 in our DFT code (PAW, 480 eV, dipole correction) relaxed up to 6 Å on each side of the interface, and the same atoms of each slab alone, for up to three pairs of endings. The values are those of the pair with the highest work of separation less the cost of its two cuts, which is the potential's less what the bare slabs gain in DFT. Band edges are those of the unstrained bulk crystals in HSE06, plus any spin–orbit shift from r²SCAN in VASP, lined up by the atoms' potentials in each slab's middle, and followed to the interface along any field there.", "check_against_measurements": {"summary": "The valence offsets were compared with published measurements on 103 pairs, whatever face was measured, and the conduction offsets on 40, many of them derived from measured gaps. They were 0.91 and 0.93 eV off (root mean square). Half of the valence offsets were within 0.38 eV, but 19 missed by over 1 eV, and the worst by 3.9 eV. Sorted afterwards, those with a face that is said to be made neutral by a partly filled plane, or with a warning of a field, did no better than predicting no change, and those with a gap of over 6 eV were about 1.2 eV off. The work and the dipole are unchecked. About a fifth of the library was added after this comparison: most of its magnets, ordered alloys and semimetals, every crystal of over 24 atoms, and those with Pr, Nd or a noble gas.", "properties": {"valence offset": {"bar": "missed, with a mean error in a change of 0.92 eV, against a bar of 0.35 and 1.76 for predicting no change", "least_change_taken_as_resolved": "0.95 eV"}, "conduction offset": {"bar": "missed, with a mean error in a change of 0.70 eV, against a bar of 0.35 and 1.42 for predicting no change", "least_change_taken_as_resolved": "0.95 eV"}}}, "known_limit": "Our DFT code often warns that a k-mesh, which is shifted off Γ, lacks the crystal's symmetry. For 107 bulk crystals with that warning, the HSE06 gaps were within 0.1 eV of VASP's. Its effect on the slabs is untested.", "warnings": ["Nothing tests how far the two crystals would react in time, or whether this interface could be grown. Other faces, endings or oxygen contents can give very different values."], "caution": "Some of these results are doubtful; see the notes after them.", "substrate": {"formula": "ZnV2O6", "space_group": "C2/m", "lattice_lengths_A": [9.21, 3.495, 6.505], "face": "(201)", "cells_in_the_ending": 1, "outer_planes_before_relaxing": "O, O at 1.0 Å, ZnV₂O at 1.7 Å, O at 1.9 Å", "on_the_relaxed_bare_face": "each element's outermost atom lies at a depth of 0.0 Å for O, 1.5 Å for V and 2.1 Å for Zn", "hse06_gap_eV": 3.58, "r2scan_rvv10_gap_without_spin_orbit_coupling_eV": 2.41, "spin_orbit_coupling_included": true, "bare_ionisation_energy_eV": 9.23, "bare_electron_affinity_eV": 5.65}, "film": {"formula": "MgS", "space_group": "Fm-3m", "lattice_lengths_A": [5.18, 5.18, 5.18], "face": "(100)", "cells_in_the_ending": 1, "outer_planes_before_relaxing": "MgS, MgS at 2.6 Å", "on_the_relaxed_bare_face": "each element's outermost atom lies at a depth of 0.0 Å for S and 0.2 Å for Mg", "note": "The lattice lengths are the unstrained crystal's, and the bare levels the strained film's.", "hse06_gap_eV": 3.83, "r2scan_rvv10_gap_without_spin_orbit_coupling_eV": 3.46, "spin_orbit_coupling_included": false, "bare_ionisation_energy_eV": 5.99, "bare_electron_affinity_eV": 2.16}, "fit": "5 cells of MgS(100) on 2 of ZnV₂O₆(201), with [011] along [010], in 65.1 Å² and 196 atoms; the film is strained by +1.7% and −4.6% in the plane and +1.0% along its normal", "values": {"valence_offset_eV": 2.73, "conduction_offset_eV": 2.98, "work_of_separation_J_per_m2": 0.37, "shortest_distance_across_A": 2.07, "interface_dipole_eV": -0.51, "alignment": "staggered (type II), with the lower conduction edge in ZnV₂O₆ and the higher valence edge in MgS"}, "standard_errors": {}, "definitions": {"valence_offset_eV": "The film's valence edge less the substrate's.", "conduction_offset_eV": "The film's conduction edge less the substrate's.", "work_of_separation_J_per_m2": "The energy to part the interface into two relaxed slabs, with the film still strained.", "shortest_distance_across_A": "The shortest distance between an atom of the substrate and one of the film.", "interface_dipole_eV": "How far joining raises the film's levels against the substrate's, from where a common vacuum level puts them."}, "search": ["the learned potential PET-MAD, with D3's dispersion, relaxed 32 placings, and has a work of separation of 0.50 J/m² for this one", "ZnV₂O₆ ends, before relaxing and in one cell of its face, in O, O at 1.0 Å, ZnV₂O at 1.7 Å, O at 1.9 Å", "MgS ends, before relaxing and in one cell of its face, in MgS, MgS at 2.6 Å"], "other_endings": [], "bonding": "shortest distance across 2.07 Å (Mg–O, the film's atom first); contacts within 1.17 times their covalent radii and 0.7 Å of both atoms' shortest: Mg–O 3.1 per nm² at 2.07–2.11 Å", "structure": {"cell_A": [[3.495, 0.0, 0.0], [0.0, 18.634, 0.0], [0.0, 0.0, 53.76]], "symbols": "O O O V Zn V O O O O O O V Zn V O O O O O O V Zn V O O O O O O V Zn V O O O O O O V Zn V O O O O O O V Zn V O O O O O O V Zn V O O O O O O V Zn V O O O O O O V Zn V O O O O O O V Zn V O O O O O O V Zn V O O O O O O V Zn V O O O O O O V Zn V O O O O O O V Zn V O O O Mg S Mg S Mg S Mg S Mg S Mg S Mg S Mg S Mg S Mg S Mg S Mg S Mg S Mg S Mg S Mg S Mg S Mg S Mg S Mg S Mg S Mg S Mg S Mg S Mg S Mg S Mg S Mg S Mg S Mg S Mg S Mg S Mg S Mg S Mg S", "substrate_atoms": 126, "positions_from_the_learned_potential_A": [[1.75, 5.47, 7.22], [1.75, 0.75, 8.5], [1.75, 8.04, 8.77], [1.75, 5.84, 8.74], [1.75, 2.44, 9.37], [0.0, 8.51, 9.17], [0.0, 6.45, 9.04], [1.75, 4.31, 9.59], [0.0, 2.04, 10.38], [0.0, 8.76, 10.82], [1.75, 6.48, 11.41], [3.49, 4.44, 11.87], [0.0, 2.35, 12.04], [1.76, 8.31, 12.06], [1.75, 4.99, 12.12], [1.75, 2.84, 12.24], [0.0, 0.83, 12.76], [3.5, 7.82, 13.31], [1.75, 5.27, 13.77], [0.0, 2.95, 14.33], [1.75, 0.91, 14.86], [0.0, 8.13, 14.95], [3.5, 4.78, 15.02], [3.5, 1.44, 15.09], [1.75, 8.66, 15.18], [3.5, 6.62, 15.71], [1.75, 4.3, 16.27], [0.0, 1.74, 16.73], [0.0, 8.74, 17.29], [1.75, 6.7, 17.82], [1.75, 4.61, 17.92], [1.75, 1.26, 17.98], [3.5, 7.23, 18.05], [3.5, 5.13, 18.15], [1.75, 3.09, 18.68], [3.5, 0.77, 19.24], [0.0, 7.54, 19.69], [1.75, 5.22, 20.25], [3.5, 3.18, 20.78], [0.0, 1.08, 20.88], [1.75, 7.05, 20.95], [1.75, 3.7, 21.01], [1.75, 1.61, 21.11], [1.75, 8.88, 21.64], [3.5, 6.57, 22.2], [1.75, 3.99, 22.66], [3.49, 1.69, 23.27], [3.48, 9.01, 23.7], [3.47, 6.86, 23.84], [3.49, 3.58, 23.86], [0.01, 0.17, 23.95], [1.73, 7.4, 24.06], [3.44, 5.37, 24.59], [1.62, 3.15, 25.22], [0.0, 0.45, 25.64], [3.42, 7.56, 26.21], [1.58, 5.53, 26.95], [1.6, 3.41, 26.85], [1.75, 0.14, 26.62], [3.31, 6.14, 27.17], [3.35, 3.92, 27.29], [1.65, 1.86, 27.5], [3.18, 6.77, 28.65], [3.5, 14.79, 7.22], [0.0, 10.06, 8.5], [0.0, 17.35, 8.77], [3.49, 15.16, 8.74], [0.01, 11.76, 9.37], [1.75, 17.83, 9.17], [1.75, 15.77, 9.04], [3.49, 13.63, 9.59], [1.75, 11.36, 10.38], [1.75, 18.08, 10.82], [3.5, 15.8, 11.41], [1.75, 13.76, 11.87], [1.75, 11.67, 12.04], [0.01, 17.63, 12.06], [3.49, 14.3, 12.12], [0.0, 12.16, 12.24], [1.75, 10.15, 12.76], [1.75, 17.14, 13.31], [-0.0, 14.59, 13.77], [1.75, 12.27, 14.33], [3.5, 10.23, 14.86], [1.75, 17.45, 14.95], [1.75, 14.1, 15.02], [1.75, 10.75, 15.09], [3.5, 17.97, 15.18], [1.75, 15.93, 15.71], [3.5, 13.62, 16.27], [1.75, 11.06, 16.73], [1.75, 18.06, 17.29], [3.5, 16.02, 17.82], [0.0, 13.92, 17.92], [3.5, 10.58, 17.98], [1.75, 16.55, 18.05], [1.75, 14.45, 18.15], [3.5, 12.41, 18.68], [1.75, 10.09, 19.24], [1.75, 16.85, 19.69], [0.0, 14.53, 20.25], [1.75, 12.49, 20.78], [1.75, 10.4, 20.88], [3.5, 16.37, 20.95], [3.5, 13.02, 21.01], [3.5, 10.92, 21.11], [3.5, 18.2, 21.64], [1.75, 15.88, 22.2], [0.01, 13.33, 22.66], [1.75, 11.02, 23.19], [1.76, 18.3, 23.77], [1.76, 16.17, 23.83], [1.79, 12.88, 23.86], [1.73, 9.49, 23.86], [0.02, 16.7, 24.14], [1.81, 14.7, 24.6], [0.11, 12.33, 25.15], [1.75, 9.79, 25.55], [1.85, 16.87, 26.67], [0.17, 14.7, 26.8], [0.13, 12.6, 26.79], [0.0, 9.45, 26.5], [1.94, 15.24, 27.18], [1.89, 13.08, 27.16], [0.09, 11.07, 27.52], [2.08, 15.27, 28.78], [2.66, 14.75, 46.35], [0.91, 16.61, 46.54], [0.92, 16.61, 43.91], [2.66, 14.75, 43.83], [2.66, 18.48, 41.25], [0.92, 16.61, 41.25], [0.92, 16.61, 38.63], [2.66, 18.48, 38.63], [2.66, 18.48, 36.02], [0.92, 16.61, 36.02], [0.88, 16.59, 33.38], [2.64, 18.49, 33.51], [2.6, 18.5, 31.0], [0.8, 16.72, 30.9], [2.66, 11.02, 46.35], [0.91, 12.88, 46.54], [0.92, 12.89, 43.91], [2.66, 11.02, 43.83], [2.66, 14.75, 41.25], [0.92, 12.89, 41.25], [0.92, 12.89, 38.63], [2.66, 14.75, 38.63], [2.66, 14.75, 36.02], [0.92, 12.89, 36.02], [0.89, 12.89, 33.27], [2.63, 14.73, 33.42], [2.56, 14.82, 30.7], [0.86, 12.88, 30.71], [2.66, 7.3, 46.35], [0.91, 9.16, 46.54], [0.92, 9.16, 43.91], [2.66, 7.29, 43.83], [2.66, 11.02, 41.25], [0.92, 9.16, 41.25], [0.92, 9.16, 38.63], [2.66, 11.02, 38.63], [2.66, 11.02, 36.02], [0.92, 9.16, 36.02], [0.94, 9.14, 33.25], [2.66, 11.01, 33.4], [2.67, 11.02, 30.79], [0.98, 9.15, 30.67], [2.66, 3.57, 46.35], [0.91, 5.43, 46.54], [0.92, 5.43, 43.91], [2.66, 3.57, 43.83], [2.66, 7.3, 41.25], [0.92, 5.43, 41.25], [0.92, 5.43, 38.63], [2.66, 7.3, 38.63], [2.66, 7.3, 36.02], [0.92, 5.43, 36.02], [0.95, 5.46, 33.35], [2.7, 7.3, 33.4], [2.77, 7.22, 30.62], [1.03, 5.32, 30.84], [2.66, 18.48, 46.35], [0.91, 1.7, 46.54], [0.92, 1.71, 43.91], [2.66, 18.47, 43.83], [2.66, 3.57, 41.25], [0.92, 1.71, 41.25], [0.92, 1.71, 38.63], [2.66, 3.57, 38.63], [2.66, 3.57, 36.02], [0.92, 1.71, 36.02], [0.91, 1.71, 33.38], [2.69, 3.56, 33.49], [2.73, 3.54, 30.96], [0.91, 1.69, 30.79]], "relaxed_positions_A": [[1.75, 5.47, 7.22], [1.75, 0.75, 8.5], [1.75, 8.04, 8.77], [1.75, 5.84, 8.74], [1.75, 2.44, 9.37], [0.0, 8.51, 9.17], [0.0, 6.45, 9.04], [1.75, 4.31, 9.59], [0.0, 2.04, 10.38], [0.0, 8.76, 10.82], [1.75, 6.48, 11.41], [3.49, 4.44, 11.87], [0.0, 2.35, 12.04], [1.76, 8.31, 12.06], [1.75, 4.99, 12.12], [1.75, 2.84, 12.24], [0.0, 0.83, 12.76], [3.5, 7.82, 13.31], [1.75, 5.27, 13.77], [0.0, 2.95, 14.33], [1.75, 0.91, 14.86], [0.0, 8.13, 14.95], [3.5, 4.78, 15.02], [3.5, 1.44, 15.09], [1.75, 8.66, 15.18], [3.5, 6.62, 15.71], [1.75, 4.3, 16.27], [0.0, 1.74, 16.73], [0.0, 8.74, 17.29], [1.75, 6.7, 17.82], [1.75, 4.61, 17.92], [1.75, 1.26, 17.98], [3.5, 7.23, 18.05], [3.5, 5.13, 18.15], [1.75, 3.09, 18.68], [3.5, 0.77, 19.24], [0.0, 7.54, 19.69], [1.75, 5.22, 20.25], [3.5, 3.18, 20.78], [0.0, 1.08, 20.88], [1.75, 7.05, 20.95], [1.75, 3.7, 21.01], [1.75, 1.61, 21.11], [1.75, 8.88, 21.64], [3.5, 6.57, 22.2], [1.74, 3.99, 22.65], [3.49, 1.69, 23.25], [3.49, 8.98, 23.71], [3.48, 6.84, 23.85], [3.44, 3.54, 23.91], [0.01, 0.16, 23.96], [1.73, 7.39, 24.06], [3.44, 5.35, 24.58], [1.64, 3.15, 25.2], [0.01, 0.45, 25.64], [3.42, 7.54, 26.2], [1.59, 5.5, 26.93], [1.62, 3.39, 26.85], [1.75, 0.11, 26.65], [3.32, 6.11, 27.16], [3.36, 3.92, 27.27], [1.66, 1.84, 27.48], [3.2, 6.73, 28.64], [3.5, 14.79, 7.22], [0.0, 10.06, 8.5], [0.0, 17.35, 8.77], [3.49, 15.16, 8.74], [0.01, 11.76, 9.37], [1.75, 17.83, 9.17], [1.75, 15.77, 9.04], [3.49, 13.63, 9.59], [1.75, 11.36, 10.38], [1.75, 18.08, 10.82], [3.5, 15.8, 11.41], [1.75, 13.76, 11.87], [1.75, 11.67, 12.04], [0.01, 17.63, 12.06], [3.49, 14.3, 12.12], [0.0, 12.16, 12.24], [1.75, 10.15, 12.76], [1.75, 17.14, 13.31], [0.0, 14.59, 13.77], [1.75, 12.27, 14.33], [3.5, 10.23, 14.86], [1.75, 17.45, 14.95], [1.75, 14.1, 15.02], [1.75, 10.75, 15.09], [3.5, 17.97, 15.18], [1.75, 15.93, 15.71], [3.5, 13.62, 16.27], [1.75, 11.06, 16.73], [1.75, 18.06, 17.29], [3.5, 16.02, 17.82], [0.0, 13.92, 17.92], [3.5, 10.58, 17.98], [1.75, 16.55, 18.05], [1.75, 14.45, 18.15], [3.5, 12.41, 18.68], [1.75, 10.09, 19.24], [1.75, 16.85, 19.69], [0.0, 14.53, 20.25], [1.75, 12.49, 20.78], [1.75, 10.4, 20.88], [3.5, 16.37, 20.95], [3.5, 13.02, 21.01], [3.5, 10.92, 21.11], [3.5, 18.2, 21.64], [1.75, 15.88, 22.2], [0.01, 13.33, 22.65], [1.76, 11.01, 23.18], [1.76, 18.27, 23.79], [1.76, 16.16, 23.83], [1.82, 12.84, 23.91], [1.74, 9.49, 23.88], [0.02, 16.69, 24.12], [1.81, 14.68, 24.59], [0.11, 12.33, 25.13], [1.75, 9.79, 25.56], [1.85, 16.85, 26.62], [0.17, 14.67, 26.79], [0.14, 12.59, 26.78], [0.0, 9.42, 26.55], [1.93, 15.22, 27.17], [1.89, 13.07, 27.11], [0.09, 11.07, 27.5], [2.06, 15.26, 28.76], [2.65, 14.75, 46.34], [0.9, 16.61, 46.53], [0.91, 16.61, 43.9], [2.65, 14.75, 43.82], [2.65, 18.48, 41.24], [0.91, 16.61, 41.24], [0.91, 16.61, 38.62], [2.65, 18.48, 38.62], [2.65, 18.48, 36.01], [0.91, 16.61, 36.01], [0.87, 16.61, 33.37], [2.63, 18.5, 33.48], [2.59, 18.52, 30.99], [0.78, 16.73, 30.84], [2.65, 11.02, 46.34], [0.9, 12.88, 46.53], [0.91, 12.89, 43.9], [2.65, 11.02, 43.82], [2.65, 14.75, 41.24], [0.91, 12.89, 41.24], [0.91, 12.89, 38.62], [2.65, 14.75, 38.62], [2.65, 14.75, 36.01], [0.91, 12.89, 36.01], [0.88, 12.89, 33.27], [2.62, 14.74, 33.37], [2.56, 14.82, 30.72], [0.84, 12.89, 30.64], [2.65, 7.3, 46.34], [0.9, 9.16, 46.53], [0.91, 9.16, 43.9], [2.65, 7.29, 43.82], [2.65, 11.02, 41.24], [0.91, 9.16, 41.24], [0.91, 9.16, 38.62], [2.65, 11.02, 38.62], [2.65, 11.02, 36.01], [0.91, 9.16, 36.01], [0.93, 9.14, 33.26], [2.65, 11.01, 33.36], [2.66, 11.02, 30.79], [0.97, 9.15, 30.59], [2.65, 3.57, 46.34], [0.9, 5.43, 46.53], [0.91, 5.43, 43.9], [2.65, 3.57, 43.82], [2.65, 7.3, 41.24], [0.91, 5.43, 41.24], [0.91, 5.43, 38.62], [2.65, 7.3, 38.62], [2.65, 7.3, 36.01], [0.91, 5.43, 36.01], [0.95, 5.45, 33.35], [2.69, 7.3, 33.35], [2.76, 7.22, 30.65], [1.03, 5.32, 30.8], [2.65, 18.48, 46.34], [0.9, 1.7, 46.53], [0.91, 1.71, 43.9], [2.65, 18.47, 43.82], [2.65, 3.57, 41.24], [0.91, 1.71, 41.24], [0.91, 1.71, 38.62], [2.65, 3.57, 38.62], [2.65, 3.57, 36.01], [0.91, 1.71, 36.01], [0.9, 1.71, 33.39], [2.68, 3.56, 33.47], [2.72, 3.53, 30.96], [0.9, 1.7, 30.75]], "largest_force_eV_per_A": 0.032}, "notes_on_the_results": {"warnings": ["The slab of MgS carries a field, by which its levels are put 0.16 eV higher at the interface than in its middle. The values are less sure for that."]}, "run_times": ["structure search with the learned potential PET-MAD and D3 (196 atoms): 392 s on 16 vCPUs (AMD EPYC).", "r²SCAN+rVV10 potentials and edges of a bulk crystal in our DFT code, 2 runs (2 to 9 atoms): 3 to 8 s each on 16 vCPUs (AMD EPYC).", "HSE06 band edges of a bulk crystal in our DFT code, 2 runs (2 to 9 atoms): 4 to 9 s each on 16 vCPUs (AMD EPYC).", "r²SCAN+rVV10 relaxation of a slab in our DFT code, 3 runs (70 to 196 atoms): 43 to 1,638 s each on 16 vCPUs (AMD EPYC, Intel Xeon).", "r²SCAN+rVV10 single point of a slab in our DFT code, 3 runs (70 to 196 atoms): 27 to 335 s each on 16 vCPUs (AMD EPYC, Intel Xeon)."]}